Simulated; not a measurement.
{"formula": "Zr6RhS2", "space_group": "Pnnm", "property": "Bader charges", "method": {"name": "r²SCAN, with Bader's analysis of the density", "program": "our DFT code", "known_error": "In our tests on over 100 crystals, our DFT code's and VASP's mean charges of an element differed by 0.01 e in the median, and by about 0.3 e at most, in perchlorates, where our DFT code's match a calculation with all the electrons."}, "notes": ["Sites are numbered by element in the order of the structure's list, and are given only where an element's atoms differ by 0.05 e or more.", "A Bader charge is not an oxidation state: in a salt it's usually smaller, and in an alloy it also counts how the atoms share the space.", "Our own script averages the atoms' charges, and gives any maximum of the density on a bond between two like atoms of a non-metal or metalloid to those atoms.", "Electrons between the atoms, as in an electride, count as an atom's unless the density has a maximum there."], "values": {"mean_charges_e": {"Zr": 0.93, "Rh": -2.34, "S": -1.63}, "charges_of_unlike_sites_e": {"Zr1": 0.51, "Zr2": 0.79, "Zr3": 1.37, "Zr4": 1.11, "Zr5": 0.81, "Zr6": 1.0}, "mean_basin_volumes_Å3": {"Zr": 17.9, "Rh": 25.6, "S": 21.1}}, "structure": {"cell": {"a": 12.909, "b": 15.664, "c": 3.464}, "sites": [["Zr", "4g", 0.0227, 0.104, 0], ["Zr", "4g", 0.0814, 0.5795, 0], ["Zr", "4g", 0.3026, 0.707, 0], ["Zr", "4g", 0.3354, 0.4791, 0], ["Zr", "4g", 0.3778, 0.9111, 0], ["Zr", "4g", 0.4186, 0.2514, 0], ["Rh", "4g", 0.2619, 0.0874, 0], ["S", "4g", 0.0674, 0.2865, 0], ["S", "4g", 0.1864, 0.8462, 0]], "relaxed_in": "r²SCAN", "starting_structure": "a guess, made by putting other elements into another crystal's structure, and relaxing or resizing it with learned potentials"}, "ground_state": {"method": "r²SCAN", "program": "our DFT code", "energy_above_hull_meV_per_atom": 2, "magnetic_order": "none"}, "run_times": {"this_property": ["Our DFT code, r²SCAN single point with Bader charges (36 atoms, 132 k-points): 96 s on 16 vCPUs (Intel Xeon)."]}}